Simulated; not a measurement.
{"series": "Single impacts of Xe at 6.8 eV on bare Pt(111), aimed at point 13 of an evenly scattered sequence", "what_changes": "the angle from the normal", "about": "These values are gathered from the members' own records, and the series may have further members that aren't given here. A pair of members is compared in the methods that have both. The methods disagree on it if two put it in opposite orders, each by more than any stated margin, and it's otherwise too close to tell if one is within that margin. Signs are counted likewise. A percentage is null where the mean size is within the margin. Agreement between methods doesn't show that they're right.", "quantities": [{"quantity": "the share of its energy that the projectile takes away, in %", "methods_and_checks": ["Each value is from one trajectory of a neutral atom into a slab at rest, by Born–Oppenheimer dynamics in VASP in the functional that is named. In r²SCAN this method passed our check against measured scattering and trapping of noble gases on Pt and W, which doesn't test damage or sputtering. The periodic cells are small, which can change what leaves and the damage. Such cells were tested against much larger ones with Ar, on a learned potential. Where either cell lost an atom off its top, both lost as many in about 70%. The counts of broken bonds differed by 28% of their mean. Bonds are judged by distance."], "members": [{"member": "30°", "note": "In r²SCAN: The Xe is reflected, and keeps 2.75 eV (40.5% of its energy). Nothing else leaves within 420 fs. No bond is left broken or new.", "r²SCAN": 40.5}, {"member": "45°", "note": "In r²SCAN: The Xe is reflected, and keeps 4.12 eV (60.6% of its energy). Nothing else leaves within 411 fs. No bond is left broken or new.", "r²SCAN": 60.6}]}, {"quantity": "the projectile's greatest depth beneath the host's highest atom, in Å", "methods_and_checks": ["Each value is from one trajectory of a neutral atom into a slab at rest, by Born–Oppenheimer dynamics in VASP in the functional that is named. In r²SCAN this method passed our check against measured scattering and trapping of noble gases on Pt and W, which doesn't test damage or sputtering."], "members": [{"member": "30°", "r²SCAN": -1.72}, {"member": "45°", "r²SCAN": -1.87}]}, {"quantity": "the greatest kinetic energy of any of the slab's atoms, in eV", "methods_and_checks": ["Each value is from one trajectory of a neutral atom into a slab at rest, by Born–Oppenheimer dynamics in VASP in the functional that is named. In r²SCAN this method passed our check against measured scattering and trapping of noble gases on Pt and W, which doesn't test damage or sputtering."], "members": [{"member": "30°", "r²SCAN": 1.1}, {"member": "45°", "r²SCAN": 0.67}]}, {"quantity": "the potential energy at the step with the greatest force on the projectile, in eV", "methods_and_checks": ["Single points in VASP on structures from one r²SCAN trajectory for each member, counted from the slab at rest and the projectile far away. All the methods share those structures, and what an impact leaves is partly chance, so their agreement doesn't make a jump between members a trend. No such energy has been checked against a measurement."], "members": [{"member": "30°", "r²SCAN": 2.55, "r²SCAN+rVV10": 2.22, "PBEsol": 2.0, "RPBE": 3.33}, {"member": "45°", "r²SCAN": 1.71, "r²SCAN+rVV10": 1.39, "PBEsol": 1.24, "RPBE": 2.42}], "agreement": {"margin": 0.2, "all methods": {"on_each_member's_sign": {"agree": 2, "disagree": 0}, "on_each_pair's_order": {"agree": 1, "disagree": 0}}, "r²SCAN+rVV10 against r²SCAN": {"on_each_member's_sign": {"agree": 2, "disagree": 0}, "on_each_pair's_order": {"agree": 1, "disagree": 0}, "mean_difference": -0.325, "mean_absolute_difference_as_percent_of_the_mean_size": 15.3, "mean_absolute_difference_in_changes_between_members_as_percent_of_their_mean_size": 1.2}, "PBEsol against r²SCAN": {"on_each_member's_sign": {"agree": 2, "disagree": 0}, "on_each_pair's_order": {"agree": 1, "disagree": 0}, "mean_difference": -0.51, "mean_absolute_difference_as_percent_of_the_mean_size": 23.9, "mean_absolute_difference_in_changes_between_members_as_percent_of_their_mean_size": 9.5}, "RPBE against r²SCAN": {"on_each_member's_sign": {"agree": 2, "disagree": 0}, "on_each_pair's_order": {"agree": 1, "disagree": 0}, "mean_difference": 0.745, "mean_absolute_difference_as_percent_of_the_mean_size": 35.0, "mean_absolute_difference_in_changes_between_members_as_percent_of_their_mean_size": 8.3}}}]}